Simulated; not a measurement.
{"formula": "Mg2InGe", "space_group": "P2_1/m", "property": "orbital make-up of the electronic states", "method": {"name": "r²SCAN, with Löwdin's projections of the states", "program": "our DFT code", "known_error": "In our tests on 61 crystals, our DFT code and VASP agreed within 0.05 eV on a centre and 1 point on a share nine times in ten, but another choice of orbitals often changes a share by 10 to 60% of itself, and typically moves a centre by 0.1 eV, or by 0.3 for an early metal's d and 0.7 for a metal's p."}, "notes": ["Our DFT code projects the states on free atoms' orbitals, made orthogonal by Löwdin's method, and our own script averages over energy, so counts and shares are approximate.", "A shell's centre is the mean energy of the middle 80% of its filled states, over all its element's atoms, and its marks are the means around their 10% and 90% points. Its count includes its share of the bonds, so a formally empty shell has one too.", "Energies are from the Fermi level, and states are counted down to −17 eV. A shell may have gaps between its marks, so its centre is a mean and needn't be a level. Weight in a distant band can pull a mark far out, and the centre too.", "Densities of states are of both spins, and are converged to about 5%, except beside narrow peaks and in dips. Those at the Fermi level are averaged over about 0.1 eV, so beside a steep edge they take in its tail.", "The rest of the states lies in shells that aren't named, such as most elements' outer s, or in no orbital, as between the atoms. Most metals' empty p shells aren't projected on, so their neighbours' counts and shares take in part of that weight.", "These states are calculated without spin–orbit coupling, which would split In 5p."], "caution": "The crystal's structure or ground state is in some doubt; see the notes after the results.", "structure": {"cell": {"a": 5.884, "b": 4.137, "c": 7.231, "beta": 102.74}, "sites": [["Mg", "2e", 0.1004, 0.25, 0.3805], ["Mg", "2e", 0.7369, 0.25, 0.9262], ["In", "2e", 0.5735, 0.25, 0.3441], ["Ge", "2e", 0.1828, 0.25, 0.8031]], "relaxed_in": "r²SCAN", "starting_structure": "a guess, made by putting other elements into a known structure and scaling its cell"}, "values": {"filled_shells": {"In 5s": {"electrons_per_atom": 1.4, "centre_eV": -5.47, "lower_mark_eV": -9.3, "upper_mark_eV": -1.6}, "In 5p": {"electrons_per_atom": 2.5, "centre_eV": -3.38, "lower_mark_eV": -8.5, "upper_mark_eV": -0.6}, "Ge 4s": {"electrons_per_atom": 1.6, "centre_eV": -8.6, "lower_mark_eV": -10.3, "upper_mark_eV": -3.7}, "Ge 4p": {"electrons_per_atom": 3.8, "centre_eV": -2.9, "lower_mark_eV": -5.9, "upper_mark_eV": -1.0}}, "states_at_the_fermi_level_per_eV_per_atom": 0.26, "mean_states_per_eV_per_atom_in_ranges_from_the_fermi_level": {"−1.5 to 0 eV": 0.31, "−0.3 to 0 eV": 0.25, "0 to 0.3 eV": 0.27, "0 to 1.5 eV": 0.35}, "shares_at_the_fermi_level_percent": {"In 5p": 36, "Ge 4p": 26, "In 5s": 9, "Ge 4s": 4, "the rest": 25}, "states_at_the_fermi_level_per_eV_per_atom_of_its_element": {"In 5s": 0.095, "In 5p": 0.37, "Ge 4s": 0.039, "Ge 4p": 0.27}}, "ground_state": {"method": "r²SCAN", "program": "our DFT code", "energy_above_hull_meV_per_atom": 143, "magnetic_order": "none"}, "notes_on_the_results": {"notes": ["Within 1.5 eV of the Fermi level the density of states, per eV and atom and averaged over about 0.1 eV, is highest (0.43) at +1.05 eV. Within 1.5 eV of the Fermi level it is lowest (0.25) at −0.40 eV.", "The remaining notes are on the crystal's structure and ground state.", "The crystal's relaxation moved far from the starting structure."]}, "run_times": {"this_property": ["Our DFT code, r²SCAN single point with density of states (8 atoms, 270 k-points, 1,920-point k-mesh for the density of states): 32 s on 16 vCPUs (AMD EPYC)."]}}